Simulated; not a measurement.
{"material": "P4₁2₁2 SiO₂(001) on Pca2₁ HfO₂(100)", "family": "junctions of semiconductors and insulators", "design": {"substrate": "HfO2 Pca2_1", "film": "SiO2 P4_12_12", "fit": 1}, "method": "One abrupt interface between two stoichiometric slabs in vacuum, at 0 K, with the film strained to the substrate. Indices are on the axes of each space group's standard setting. Each crystal was relaxed beforehand in r²SCAN+rVV10 in VASP. The learned potential PET-MAD ranked its faces and endings, and with D3 chose the arrangement, and but for magnetic metals and some other magnets set the film's thinning and inner displacements and each slab's far face, which DFT holds as they are. r²SCAN+rVV10 in our DFT code (PAW, 480 eV, dipole correction) relaxed up to 6 Å on each side of the interface, and the same atoms of each slab alone, for up to three pairs of endings. The values are those of the pair with the highest work of separation less the cost of its two cuts, which is the potential's less what the bare slabs gain in DFT. Band edges are those of the unstrained bulk crystals in HSE06, plus any spin–orbit shift from r²SCAN in VASP, lined up by the atoms' potentials in each slab's middle, and followed to the interface along any field there.", "check_against_measurements": {"summary": "The valence offsets were compared with published measurements on 103 pairs, whatever face was measured, and the conduction offsets on 40, many of them derived from measured gaps. They were 0.91 and 0.93 eV off (root mean square). Half of the valence offsets were within 0.38 eV, but 19 missed by over 1 eV, and the worst by 3.9 eV. Sorted afterwards, those with a face that is said to be made neutral by a partly filled plane, or with a warning of a field, did no better than predicting no change, and those with a gap of over 6 eV were about 1.2 eV off. The work and the dipole are unchecked. About a fifth of the library was added after this comparison: most of its magnets, ordered alloys and semimetals, every crystal of over 24 atoms, and those with Pr, Nd or a noble gas.", "properties": {"valence offset": {"bar": "missed, with a mean error in a change of 0.92 eV, against a bar of 0.35 and 1.76 for predicting no change", "least_change_taken_as_resolved": "0.95 eV"}, "conduction offset": {"bar": "missed, with a mean error in a change of 0.70 eV, against a bar of 0.35 and 1.42 for predicting no change", "least_change_taken_as_resolved": "0.95 eV"}}}, "warnings": ["Nothing tests how far the two crystals would react in time, or whether this interface could be grown. Other faces, endings or oxygen contents can give very different values."], "caution": "Some of these results are doubtful; see the notes after them.", "substrate": {"formula": "HfO2", "space_group": "Pca2_1", "lattice_lengths_A": [5.223, 5.015, 5.037], "face": "(100)", "cells_in_the_ending": 1, "outer_planes_before_relaxing": "O, O at 0.5 Å, Hf at 1.1 Å, Hf at 1.4 Å (the cut goes through a plane of O₂, and leaves it partly filled, with O)", "on_the_relaxed_bare_face": "each element's outermost atom lies at a depth of 0.0 Å for O and 0.9 Å for Hf", "hse06_gap_eV": 6.04, "r2scan_rvv10_gap_without_spin_orbit_coupling_eV": 4.95, "spin_orbit_coupling_included": true, "bare_ionisation_energy_eV": 8.8, "bare_electron_affinity_eV": 2.76}, "film": {"formula": "SiO2", "space_group": "P4_12_12", "lattice_lengths_A": [4.954, 4.954, 6.855], "face": "(001)", "cells_in_the_ending": 1, "outer_planes_before_relaxing": "O, Si at 1.3 Å, O at 1.7 Å, O at 2.5 Å", "on_the_relaxed_bare_face": "each element's outermost atom lies at a depth of 0.0 Å for O and 0.8 Å for Si", "note": "The lattice lengths are the unstrained crystal's, and the bare levels the strained film's.", "hse06_gap_eV": 7.56, "r2scan_rvv10_gap_without_spin_orbit_coupling_eV": 6.27, "spin_orbit_coupling_included": false, "bare_ionisation_energy_eV": 11.05, "bare_electron_affinity_eV": 3.49}, "fit": "1 cell of SiO₂(001) on 1 of HfO₂(100), with [010] along [010], in 25.3 Å² and 75 atoms; the film is strained by +1.7% and +1.2% in the plane and −0.9% along its normal", "values": {"valence_offset_eV": -0.91, "conduction_offset_eV": 0.6, "work_of_separation_J_per_m2": 3.21, "shortest_distance_across_A": 1.64, "interface_dipole_eV": 1.33, "alignment": "straddling (type I), with the lower conduction edge in HfO₂ and the higher valence edge in HfO₂"}, "standard_errors": {"work_of_separation_J_per_m2": 0.04, "valence_offset_eV": 0.02, "conduction_offset_eV": 0.02, "interface_dipole_eV": 0.19}, "definitions": {"valence_offset_eV": "The film's valence edge less the substrate's.", "conduction_offset_eV": "The film's conduction edge less the substrate's.", "work_of_separation_J_per_m2": "The energy to part the interface into two relaxed slabs, with the film still strained.", "shortest_distance_across_A": "The shortest distance between an atom of the substrate and one of the film.", "interface_dipole_eV": "How far joining raises the film's levels against the substrate's, from where a common vacuum level puts them.", "standard_errors": "Rough allowances for tied endings, a field in a slab, charge in r²SCAN's bands or a semimetal's gap on the k-mesh. They aren't statistical, and leave out the method's own error."}, "search": ["the learned potential PET-MAD, with D3's dispersion, relaxed 64 placings of 2 pairs of endings, and has a work of separation of 3.17 J/m² for this one", "HfO₂ ends, before relaxing and in one cell of its face, in O, O at 0.5 Å, Hf at 1.1 Å, Hf at 1.4 Å (the cut goes through a plane of O₂, and leaves it partly filled, with O)", "SiO₂ ends, before relaxing and in one cell of its face, in O, Si at 1.3 Å, O at 1.7 Å, O at 2.5 Å", "SiO₂ is chiral, and the search may have laid it in either hand"], "other_endings": ["in the same DFT with SiO₂ ending in O, Si at 0.4 Å, O at 0.9 Å, O at 1.7 Å, which ranks 0.02 J/m² behind: valence offset −0.96 eV, conduction offset +0.56 eV, dipole +0.95 eV and work of separation 3.13 J/m², with a bare ionisation energy of 10.71 eV for SiO₂ and Si–O nearest across (its joined cell's furthest atom, of O, moved 0.48 Å)", "another pair of endings ties with the first, in this ranking or in the potential's alone, so its values could have come first"], "bonding": "shortest distance across 1.64 Å (Si–O, the film's atom first); contacts within 1.17 times their covalent radii and 0.7 Å of both atoms' shortest: Si–O 4.0 per nm² at 1.64 Å, O–Hf 7.9 per nm² at 2.15–2.25 Å", "structure": {"cell_A": [[5.015, 0.0, 0.0], [0.0, 5.037, 0.0], [0.0, 0.0, 50.4]], "symbols": "O O Hf Hf O O O O Hf Hf O O O O Hf Hf O O O O Hf Hf O O O O Hf Hf O O O O Hf Hf O O O O Hf Hf O O O Si O O Si O O Si O O Si O O Si O O Si O O Si O O Si O O Si O O Si O O Si O", "substrate_atoms": 42, "positions_from_the_learned_potential_A": [[0.01, 3.82, 6.83], [2.46, 1.13, 7.01], [1.2, 2.53, 7.76], [3.79, 4.99, 7.94], [2.72, 3.43, 8.63], [0.08, 1.29, 8.88], [0.11, 3.79, 9.42], [2.74, 0.84, 9.76], [3.82, 2.52, 10.35], [1.18, 5.01, 10.68], [2.18, 3.27, 11.25], [4.83, 1.26, 11.67], [4.82, 3.77, 11.98], [2.15, 0.69, 12.47], [1.17, 2.52, 12.98], [3.85, 0.0, 13.32], [2.87, 3.21, 13.84], [0.2, 1.26, 14.38], [0.2, 3.78, 14.54], [2.87, 0.69, 15.08], [3.85, 2.52, 15.59], [1.17, 0.0, 15.94], [2.15, 3.21, 16.45], [4.81, 1.26, 16.99], [4.81, 3.78, 17.15], [2.15, 0.69, 17.69], [1.17, 2.52, 18.21], [3.85, 0.0, 18.55], [2.87, 3.21, 19.07], [0.18, 1.26, 19.57], [0.21, 3.78, 19.79], [2.84, 0.71, 20.31], [3.83, 2.51, 20.82], [1.2, 4.99, 21.19], [2.18, 3.24, 21.76], [4.85, 1.21, 22.12], [4.78, 3.73, 22.41], [2.17, 0.75, 23.04], [1.01, 2.42, 23.5], [3.9, 5.0, 23.78], [2.62, 3.48, 24.59], [4.81, 1.4, 24.66], [4.55, 4.29, 43.57], [4.22, 0.43, 42.68], [2.79, 1.1, 42.39], [0.24, 1.17, 41.68], [1.74, 0.89, 41.17], [1.9, 4.41, 40.65], [2.05, 1.89, 39.94], [2.24, 3.41, 39.44], [3.78, 3.61, 38.98], [1.27, 3.69, 38.18], [4.75, 3.9, 37.73], [4.55, 0.4, 37.26], [4.42, 2.92, 36.49], [4.22, 1.38, 36.03], [2.68, 1.18, 35.57], [0.18, 1.07, 34.78], [1.71, 0.86, 34.33], [1.91, 4.36, 33.87], [2.04, 1.84, 33.09], [2.24, 3.37, 32.63], [3.78, 3.58, 32.18], [1.27, 3.69, 31.38], [4.75, 3.9, 30.93], [4.52, 0.39, 30.46], [4.44, 2.91, 29.69], [4.23, 1.38, 29.23], [2.71, 1.19, 28.73], [0.21, 1.04, 27.99], [1.7, 1.43, 27.5], [2.1, 0.44, 26.27], [1.76, 2.98, 27.06], [1.64, 3.99, 25.81], [0.25, 3.89, 25.01]], "relaxed_positions_A": [[0.01, 3.82, 6.83], [2.46, 1.13, 7.01], [1.2, 2.53, 7.76], [3.79, 4.99, 7.94], [2.72, 3.43, 8.63], [0.08, 1.29, 8.88], [0.11, 3.79, 9.42], [2.74, 0.84, 9.76], [3.82, 2.52, 10.35], [1.18, 5.01, 10.68], [2.18, 3.27, 11.25], [4.83, 1.26, 11.67], [4.82, 3.77, 11.98], [2.15, 0.69, 12.47], [1.17, 2.52, 12.98], [3.85, 0.0, 13.32], [2.87, 3.21, 13.84], [0.2, 1.26, 14.38], [0.2, 3.78, 14.54], [2.87, 0.69, 15.08], [3.85, 2.52, 15.59], [1.17, 0.0, 15.94], [2.15, 3.21, 16.45], [4.81, 1.26, 16.99], [4.81, 3.78, 17.15], [2.15, 0.69, 17.69], [1.17, 2.52, 18.21], [3.85, 0.0, 18.55], [2.87, 3.21, 19.07], [0.19, 1.26, 19.57], [0.21, 3.78, 19.79], [2.85, 0.7, 20.31], [3.83, 2.51, 20.82], [1.2, 5.0, 21.18], [2.17, 3.23, 21.76], [4.84, 1.21, 22.12], [4.78, 3.74, 22.41], [2.16, 0.75, 23.04], [1.01, 2.43, 23.49], [3.9, 5.01, 23.77], [2.62, 3.48, 24.59], [4.81, 1.41, 24.66], [4.55, 4.29, 43.55], [4.23, 0.43, 42.67], [2.79, 1.1, 42.37], [0.24, 1.17, 41.67], [1.75, 0.89, 41.15], [1.9, 4.41, 40.63], [2.05, 1.89, 39.93], [2.24, 3.41, 39.42], [3.78, 3.61, 38.97], [1.27, 3.7, 38.16], [4.75, 3.9, 37.71], [4.56, 0.4, 37.25], [4.43, 2.92, 36.47], [4.22, 1.38, 36.01], [2.69, 1.18, 35.56], [0.18, 1.07, 34.76], [1.71, 0.86, 34.31], [1.91, 4.36, 33.85], [2.04, 1.84, 33.07], [2.25, 3.38, 32.61], [3.78, 3.58, 32.16], [1.27, 3.7, 31.37], [4.75, 3.9, 30.91], [4.52, 0.4, 30.46], [4.45, 2.91, 29.67], [4.23, 1.38, 29.21], [2.71, 1.19, 28.73], [0.21, 1.04, 27.98], [1.69, 1.43, 27.5], [2.11, 0.44, 26.27], [1.75, 2.99, 27.06], [1.64, 4.0, 25.8], [0.25, 3.9, 25.01]], "largest_force_eV_per_A": 0.033}, "notes_on_the_results": {"warnings": ["HfO₂'s bare levels, and so the dipole, are those of its partly filled plane, and may be far from a real surface's. So may the line-up, where the crystals hardly bond.", "The joined cell has rearranged, moving an atom of O in SiO₂ by 1.4 Å, and another search could end elsewhere.", "Alone, the slab of SiO₂ has rearranged, moving an atom of O by 1.4 Å, much as in the joined cell. Its bare levels are that slab's, and the work is measured against it."]}, "run_times": ["structure search with the learned potential PET-MAD and D3 (75 atoms): 249 s on 16 vCPUs (Intel Xeon).", "r²SCAN+rVV10 potentials and edges of a bulk crystal in our DFT code, 2 runs (12 atoms): 4 to 10 s each on 16 vCPUs (AMD EPYC, Intel Xeon).", "HSE06 band edges of a bulk crystal in our DFT code, 2 runs (12 atoms): 8 to 11 s each on 16 vCPUs (AMD EPYC).", "r²SCAN+rVV10 relaxation of a slab in our DFT code, 5 runs (33 to 75 atoms): 22 to 87 s each on 16 vCPUs (AMD EPYC, Intel Xeon).", "r²SCAN+rVV10 single point of a slab in our DFT code, 5 runs (33 to 75 atoms): 15 to 35 s each on 16 vCPUs (AMD EPYC, Intel Xeon)."]}